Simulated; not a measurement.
{"material": "amorphous As₂₈Sb₁₁Ge₆Se₄₃.₅Te₁₁.₆", "family": "chalcogenide glasses", "design": {"Ge": 6, "As": 28, "Sb": 11, "Si": 0, "Ga": 0, "chalcogens": {"Se": 79, "Te": 21}}, "nominal_atomic_percent": {"As": 28, "Sb": 11, "Ge": 6, "Se": 43.45, "Te": 11.55}, "method": "One small cell of this glass, which a learned potential quenched from the melt. r²SCAN-D3 in the DFT code relaxed the atoms without spin, in a cell whose volume the potential had set, and HSE06 was run on the result. A gap lies between a cell's highest filled and lowest empty levels at Γ. The gap without tail states leaves about four orbitals per hundred atoms out of each band. The formation energy is from the elements' crystals, with no correction. The quench is many orders of magnitude faster than any real melt's, and the glass has no hydrogen or pores, so a deposited film may be denser or lighter. This composition may crystallise or unmix when it is really melted. In tests r²SCAN-D3 lowered the potential's resting cells by 20 to 75 meV/atom, so the potential's structures are approximate.", "check_against_measurements": "None of these values has been checked against measurements.", "atoms_in_the_cell": {"As": 23, "Ge": 5, "Sb": 9, "Se": 35, "Te": 9}, "shows_crystalline_order": false, "formation_energy_ev_per_atom": -0.04, "r2scan_gap_ev": 0.85, "r2scan_gap_without_tail_states_ev": 1.502, "hse06_gap_ev": 1.237, "hse06_gap_without_tail_states_ev": 1.94, "relaxation": {"converged": true, "steps": 18, "energy_change_ev": -2.455, "largest_force_left_ev_per_angstrom": 0.052}, "structure_from_the_learned_potential": {"cubic_cell_side_angstrom": 13.612, "positions_angstrom": {"As": [[11.166, 10.928, 0.984], [10.378, 10.681, 12.259], [6.0, 6.694, 2.819], [13.228, 0.958, 0.466], [7.194, 4.282, 11.281], [0.098, 2.696, 6.44], [1.438, 7.377, 5.226], [11.233, 7.476, 13.275], [0.042, 4.917, 7.608], [5.726, 3.038, 8.325], [2.801, 5.179, 7.146], [5.313, 11.03, 4.834], [9.824, 11.362, 6.137], [10.116, 8.895, 5.956], [7.652, 3.004, 3.56], [1.407, 12.938, 10.955], [7.986, 10.544, 2.569], [12.677, 10.294, 9.76], [12.068, 12.771, 8.318], [5.519, 8.128, 11.418], [2.902, 7.288, 3.185], [5.793, 2.309, 10.722], [9.079, 2.973, 10.291]], "Ge": [[2.387, 6.93, 13.156], [0.967, 12.615, 13.396], [6.771, 0.761, 2.939], [1.775, 5.726, 10.407], [8.156, 8.842, 4.449]], "Sb": [[4.456, 13.212, 8.533], [0.023, 3.235, 2.978], [2.171, 10.607, 6.985], [10.446, 1.246, 5.531], [7.182, 7.948, 13.503], [3.752, 1.186, 1.538], [9.36, 4.406, 0.551], [10.93, 7.186, 9.182], [10.578, 0.444, 0.089]], "Se": [[3.41, 5.095, 12.009], [4.293, 5.412, 3.906], [3.791, 13.115, 11.072], [9.868, 11.754, 8.498], [6.197, 0.844, 0.641], [8.888, 8.119, 7.85], [0.519, 7.246, 11.711], [2.851, 6.987, 8.699], [10.54, 2.804, 12.295], [6.088, 5.641, 0.676], [7.77, 0.952, 10.532], [0.326, 3.966, 9.787], [4.522, 10.641, 8.131], [8.209, 2.607, 5.845], [12.827, 8.638, 8.073], [3.324, 3.243, 8.491], [6.082, 8.835, 5.603], [8.478, 12.76, 3.481], [4.64, 0.633, 3.947], [9.131, 6.881, 12.084], [13.323, 0.642, 2.826], [11.109, 5.023, 7.814], [9.731, 2.545, 2.398], [2.966, 10.703, 4.494], [1.838, 3.169, 4.812], [11.26, 1.512, 8.031], [10.436, 8.699, 1.592], [1.362, 10.6, 10.266], [11.101, 12.82, 11.464], [5.602, 10.7, 2.443], [11.876, 3.481, 4.973], [2.95, 12.383, 1.04], [12.986, 6.39, 4.592], [1.443, 6.217, 1.62], [11.674, 5.484, 0.939]], "Te": [[13.611, 10.277, 0.348], [8.447, 6.324, 3.715], [3.801, 9.111, 13.17], [7.858, 11.24, 12.84], [1.943, 13.411, 7.29], [6.756, 10.268, 10.501], [13.241, 8.965, 4.228], [6.633, 5.398, 8.999], [12.356, 12.052, 5.77]]}}, "structure_relaxed_by_dft": {"cubic_cell_side_angstrom": 13.612, "positions_angstrom": {"As": [[11.232, 11.187, 0.905], [10.31, 10.847, 12.219], [5.879, 6.765, 2.882], [12.904, 1.201, 0.366], [7.186, 4.556, 10.72], [13.587, 2.495, 6.606], [1.227, 7.344, 5.054], [11.211, 7.659, 13.276], [0.226, 4.758, 7.584], [5.579, 2.63, 8.084], [2.668, 4.807, 7.076], [5.222, 10.667, 5.258], [10.668, 10.907, 5.403], [10.214, 8.586, 6.247], [7.768, 2.864, 3.46], [1.227, 13.11, 10.838], [7.876, 10.512, 2.892], [12.479, 10.397, 9.513], [12.442, 12.498, 8.053], [5.532, 8.383, 11.55], [2.929, 6.994, 3.199], [5.853, 2.408, 10.592], [9.115, 3.206, 9.935]], "Ge": [[2.5, 6.911, 13.213], [0.766, 12.957, 13.316], [6.756, 0.66, 2.981], [1.864, 5.759, 10.419], [8.2, 8.735, 4.763]], "Sb": [[4.537, 12.934, 8.895], [13.523, 3.066, 3.007], [2.115, 10.373, 7.416], [10.521, 1.048, 5.698], [7.091, 8.019, 0.064], [3.776, 1.522, 1.665], [9.321, 4.523, 0.435], [10.897, 7.473, 9.642], [10.335, 0.792, 13.129]], "Se": [[3.542, 5.148, 11.991], [4.397, 5.204, 3.941], [3.557, 13.058, 11.312], [10.077, 12.247, 7.358], [6.157, 0.852, 0.686], [9.132, 8.967, 8.321], [0.71, 7.378, 11.697], [2.982, 6.698, 8.554], [10.639, 3.18, 11.947], [5.983, 5.727, 0.672], [7.796, 1.034, 10.596], [0.329, 4.051, 9.873], [4.551, 10.369, 8.484], [8.389, 2.558, 5.737], [12.939, 8.454, 8.198], [3.219, 2.945, 8.516], [6.116, 8.484, 5.857], [8.27, 12.679, 3.96], [4.632, 0.819, 4.013], [9.075, 7.04, 12.229], [12.824, 0.552, 2.653], [10.412, 5.264, 8.626], [9.871, 2.636, 2.25], [2.968, 10.013, 4.909], [1.862, 2.867, 4.569], [11.374, 1.916, 7.953], [10.51, 8.995, 1.584], [1.112, 10.735, 10.403], [11.055, 12.87, 11.122], [5.523, 10.525, 2.86], [11.931, 3.406, 5.083], [2.612, 12.856, 1.247], [12.797, 6.328, 4.278], [1.563, 5.949, 1.548], [11.587, 5.647, 0.919]], "Te": [[0.063, 10.516, 0.32], [8.375, 6.331, 3.636], [3.8, 9.169, 13.403], [7.939, 11.468, 13.127], [2.241, 13.224, 7.302], [6.647, 10.65, 10.828], [13.314, 8.72, 3.437], [6.667, 5.031, 8.218], [13.19, 11.583, 5.695]]}}, "run_times": ["a learned potential's quench at 0.5 K/ps in LAMMPS, 4 melts to a run, 4 runs (399 to 400 atoms): 6,671 to 8,291 s each on 4 vCPUs (AMD EPYC).", "a learned potential's quench of 6 small cells in LAMMPS (81 atoms): 256 s on 4 vCPUs (AMD EPYC).", "r²SCAN-D3 relaxation, 6 runs (81 to 83 atoms): 103 to 499 s each on 16 vCPUs (AMD EPYC).", "r²SCAN-D3 single point, 6 runs (81 to 83 atoms): 12 to 20 s each on 16 vCPUs (AMD EPYC, Intel Xeon).", "HSE06 single point, 6 runs (81 to 83 atoms): 31 to 59 s each on 16 vCPUs (AMD EPYC, Intel Xeon)."]}